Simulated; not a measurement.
{"reaction": "Mo(CH2CHCH2)4 + HCOOH → Mo(CH2CHCH2)3(HCOO) + CH3CHCH2", "what": "Protolysis in the gas: the HCOO of HCOOH takes the place of CH2CHCH2 on Mo, and that leaves with its H.", "abbreviations": {"CH2CHCH2": "allyl", "HCOO": "formate"}, "about": "One reaction of two uncharged molecules in the gas. The first is a precursor for atomic layer or chemical vapour deposition, a fragment of one or the product of its earlier exchanges, and the other a co-reactant, etchant, by-product or radical that it may meet. Such reactions run where doses overlap, and are only analogues of those on a surface. The reaction was listed by rule, so the same pair may react faster in another way, and its molecules may never have been made. Each is taken as a monomer, though some, such as BH3 and many of Al's, dimerise. Formulas show which atoms are joined, and no multiple bonds.", "method": {"program": "PySCF 2.15.1, in Gaussian basis sets with density fitting. Elements beyond Kr have scalar-relativistic core potentials, and lighter ones no relativity.", "search": "The learned potential OrbMol-v2 searched each molecule's shapes, conformers and spins. It sought the path from random guesses with the bonds half made, and by drawing the free molecules together, and followed each saddle down on both sides. Isomers of one complex are taken to interconvert freely.", "structures": "The lowest few forms of each molecule and the lowest path's saddles were relaxed in ωB97X-D3(BJ), in def2-TZVP with def2-SVP on C and H. So were that path's intermediates, and the reactants' complex and the deepest one where the potential binds them by over 34 kJ/mol, in one whole spin. That functional also gave the harmonic vibrations (by finite differences), the dipoles, the Mayer bond orders and the Hirshfeld charges, whose free atoms are spherical, spin-restricted Hartree–Fock ones.", "energies": "Single points on those structures in def2-TZVPD, with no counterpoise correction. ωB97M-V is the main method, and each molecule has the spin that is lowest in it. Open shells are unrestricted, and so is a singlet saddle, pair's complex or molecule with a partly filled d shell, where ωB97X-D3(BJ) finds that lower. Those states were tested for stability only in that functional, from which the others start. The d⁰ molecules of Cr, Ru and Os were tested too, unless a doubt says otherwise, but are taken as open shells only where all four functionals prefer that by 8 kJ/mol or more, since exact exchange favours it. Other singlet molecules are restricted and untested. r²SCAN has no exact exchange, and usually puts barriers too low. Spin–orbit coupling is left out, but for the levels of free O, OH and halogen atoms, which are from separate first-order PBE0 runs in our DFT code.", "thermal_terms": "Ideal gases at 1 bar, of rigid rotors with unscaled harmonic vibrations, each in one conformer. The entropy of modes under about 100 cm⁻¹ is damped by Grimme's formula. All the methods share these terms.", "rates": "Transition-state theory from the free reactants over each saddle, with Eckart's tunnelling. That is in series with their meeting, as hard spheres 5 Å across, and with the products' parting, by detailed balance with such a meeting (or for a single product, with its falling apart at kT/h). They're forward rates, in the limit of high pressure, with any complex in a steady state. An error of 10 kJ/mol changes one eightfold at 300 °C. The shared entropies' error can be tenfold too, and isn't in the spread."}, "known_errors": ["Against measurements on small molecules, ωB97M-V missed three of our five marks. Its reaction enthalpies are off by 7 kJ/mol on average (8%) in 27 cases with no transition metal, which passed, and by 20 (24%) in 14 with one, which missed. Its 16 rates of abstraction are off threefold on average, which passed. Its 12 other rates are off twentyfold, and their changes between like cases by 106%, which missed. The worst are its only two of transition metals: Ti(NMe2)4 with NH3 is ten million times too slow, for no known reason, and Fe(CO)4 with H2, which changes spin, 20,000 times too fast. Its 20 activation energies are off by 7 kJ/mol (42%), which missed. In that order CCSD(T), which lacks that Ti case, is off by 6%, 16%, elevenfold, eightfold and 21%. Four more cases have no calculated rate. Nearly all the rates are of silanes and germanes, and none is of Mo, W, Ru, Rh or Ir, nor of an exchange between centres, a silylation, an addition to an oxo or a transfer of O.", "In 47 random cases with a rate, most of them small, a separate search from other random starts gave one over ten times higher in 1 (2%), by 300,000 times, and over ten times lower in 2.", "DFT refines only the potential's lowest saddle for a stage, unless that fails. "], "molecules": {"Mo(CH2CHCH2)4": {"spin": "singlet", "reacting_bonds": ["Mo–C 2.29 Å, order 0.52; summed over that group's 3 donor atoms, 1.93"], "charges_e": ["Mo +0.48"], "dipole_D": 0.01, "symmetry_number": 4}, "HCOOH": {"spin": "singlet", "reacting_bonds": ["H–O 0.97 Å, order 0.95"], "dipole_D": 1.52, "symmetry_number": 1}, "Mo(CH2CHCH2)3(HCOO)": {"spin": "singlet", "reacting_bonds": ["Mo–O 2.21 Å, order 0.54; summed over that group's 2 donor atoms, 1.03"], "charges_e": ["Mo +0.55"], "dipole_D": 1.04, "symmetry_number": 1}, "CH3CHCH2": {"spin": "singlet", "reacting_bonds": ["H–C 1.10 Å, order 0.96"], "dipole_D": 0.39, "symmetry_number": 1}}, "reaction_enthalpy_at_298_K_kJ_mol": {"ωB97M-V": -93.5, "PW6B95-D3(BJ)": -85.0, "PBE0-D3(BJ)": -78.7, "r²SCAN-D4": -99.8, "range": "21.1 kJ/mol, 24% of their mean size", "signs": "agree"}, "of_which_zero_point_kJ_mol": -5.8, "reaction_entropy_at_298_K_J_mol_K": 30.8, "ωB97M-V_reaction_free_energy_at_1_bar_kJ_mol": {"100 °C": -104.9, "200 °C": -107.9, "300 °C": -110.9, "400 °C": -113.8}, "paths": [{"whole_spin": "singlet", "tries": 272, "path": "The lowest found. A lower one may exist.", "stages": [{"saddle_between": "the reactants' complex and the products' complex, by descents on the potential, whose saddle is like this one", "imaginary_mode_cm-1": "1346i", "enthalpy_over_the_free_reactants_at_298_K_kJ_mol": {"ωB97M-V": 93.7, "PW6B95-D3(BJ)": 94.3, "PBE0-D3(BJ)": 96.7, "r²SCAN-D4": 80.1, "range": "16.6 kJ/mol, 18% of their mean size", "signs": "agree"}, "of_which_zero_point_kJ_mol": -12.5, "entropy_at_298_K_J_mol_K": -150.5, "parting": ["Mo–C 2.54 Å, order 0.52; summed over that group's 3 donor atoms, 0.55", "H–O 1.22 Å, order 0.49"], "forming": ["Mo–O 2.26 Å, order 0.33", "H–C 1.42 Å, order 0.36"], "charge_on_the_first_reactants_atoms_e": 0.05, "structure_Å": "Mo 0.00 0.00 0.00; C 1.26 -1.84 0.96; H 0.48 -2.60 0.87; H 1.72 -1.73 1.95; C 1.92 -1.36 -0.15; H 2.86 -0.82 0.01; C 1.28 -1.26 -1.41; H 0.58 -2.04 -1.70; H 1.83 -0.81 -2.24; C -0.80 0.41 -2.10; H -1.39 -0.47 -2.34; H -0.10 0.73 -2.88; C -1.32 1.39 -1.24; H -0.94 2.42 -1.28; C -2.08 0.98 -0.14; H -2.77 0.14 -0.24; H -2.36 1.71 0.62; C -0.73 -0.37 2.41; H 0.28 0.03 2.50; H -0.67 -1.35 2.91; C -1.73 0.50 3.10; H -1.67 1.58 2.90; C -2.71 0.07 3.91; H -3.42 0.77 4.36; H -2.84 -0.99 4.14; C 1.63 1.42 -0.77; H 2.50 0.99 -1.26; H 1.17 2.24 -1.33; C 1.59 1.48 0.64; H 2.36 1.04 1.28; C 0.39 1.98 1.16; H 0.24 2.00 2.23; H -0.13 2.78 0.62; O -1.25 -1.81 -0.53; C -2.18 -2.28 0.14; H -2.77 -3.12 -0.28; O -2.52 -1.86 1.29; H -1.64 -1.06 1.56"}]}], "rates": {"°C": [100, 200, 300, 400], "log10_rate_constant_cm3_per_molecule_and_s": {"ωB97M-V": [-26.9, -24.2, -22.4, -21.1], "PW6B95-D3(BJ)": [-26.9, -24.3, -22.5, -21.2], "PBE0-D3(BJ)": [-27.3, -24.6, -22.7, -21.4], "r²SCAN-D4": [-25.0, -22.7, -21.2, -20.1], "range": [2.3, 1.9, 1.5, 1.3]}, "ωB97M-V_log10_chance_per_collision": [-17.4, -14.8, -13.1, -11.8], "ωB97M-V_limited_at_300_°C_by": "a saddle", "ωB97M-V_tunnelling_factor_at_the_highest_saddle": [4.1, 2.2, 1.7, 1.5]}, "doubts": ["Some of these results are doubtful; see the notes after them."], "notes_on_the_results": {"doubts": ["On the potential the singlet saddle's descent towards the reactants stops in a strained form, about 57 kJ/mol over them. The way between the two wasn't sought, so the barrier may be higher."]}, "run_times": ["search over shapes, conformers and spins, with the learned potential OrbMol-v2, 2 runs (29 to 33 atoms): 172 to 248 s each on 16 vCPUs (AMD EPYC, Intel Xeon).", "ωB97X-D3(BJ) relaxations and vibrations, and single points in four functionals, in PySCF, 2 runs (29 to 33 atoms): 3,839 to 4,809 s each on 16 vCPUs (AMD EPYC).", "search over shapes, conformers and spins, with the learned potential OrbMol-v2, 2 runs (5 to 9 atoms): 21 to 29 s each on 4 vCPUs (AMD EPYC).", "ωB97X-D3(BJ) relaxations and vibrations, and single points in four functionals, in PySCF, 2 runs (5 to 9 atoms): 63 to 117 s each on 4 vCPUs (AMD EPYC).", "search for a reaction's path, with the learned potential OrbMol-v2, 2 runs (38 atoms): 4,328 to 4,954 s each on 16 vCPUs (AMD EPYC).", "ωB97X-D3(BJ) saddle search and vibrations, and single points in four functionals, in PySCF (38 atoms): 8,613 s on 16 vCPUs (AMD EPYC)."]}